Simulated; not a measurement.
{"formula": "Li2MnSiS4", "space_group": "Pna2_1", "property": "Bader charges", "method": {"name": "r²SCAN, with Bader's analysis of the density", "program": "our DFT code", "known_error": "In our tests on over 100 crystals, our DFT code's and VASP's mean charges of an element differed by 0.01 e in the median, and by about 0.3 e at most, in perchlorates, where our DFT code's match a calculation with all the electrons."}, "notes": ["A Bader charge is not an oxidation state: in a salt it's usually smaller, and in an alloy it also counts how the atoms share the space.", "Our own script averages the atoms' charges, and gives any maximum of the density on a bond between two like atoms of a non-metal or metalloid to those atoms.", "The remaining notes are on the crystal's structure and ground state.", "r²SCAN can choose the wrong magnetic order, or give one to a crystal that really has none."], "caution": "The crystal's structure or ground state is in some doubt; see the notes after the results.", "values": {"mean_charges_e": {"Li": 0.89, "Mn": 1.24, "Si": 2.71, "S": -1.43}, "mean_basin_volumes_Å3": {"Li": 3.7, "Mn": 14.2, "Si": 5.7, "S": 33.4}}, "structure": {"cell": {"a": 13.192, "b": 7.808, "c": 6.246}, "sites": [["Li", "4a", 0.0764, 0.2435, 0], ["Li", "4a", 0.1611, 0.999, 0.4941], ["Mn", "4a", 0.1617, 0.49, 0.4926], ["Si", "4a", 0.089, 0.7433, 0.9934], ["S", "4a", 0.0634, 0.2456, 0.6064], ["S", "4a", 0.093, 0.7441, 0.652], ["S", "4a", 0.1625, 0.5171, 0.1055], ["S", "4a", 0.1628, 0.9693, 0.1064]], "relaxed_in": "r²SCAN", "starting_structure": "a guess, made by putting other elements into another crystal's structure, and relaxing or resizing it with learned potentials"}, "ground_state": {"method": "r²SCAN", "program": "our DFT code", "energy_above_hull_meV_per_atom": 0, "magnetic_order": "antiferromagnetic"}, "notes_on_the_results": {"notes": ["The remaining notes are on the crystal's structure and ground state.", "Without a U, the gap in r²SCAN of a compound with moments on an open d shell can be several times too narrow."]}, "run_times": {"this_property": ["Our DFT code, r²SCAN single point with Bader charges (64 atoms, 32 k-points, spin-polarised): 2.8 min on 16 vCPUs (AMD EPYC)."]}}